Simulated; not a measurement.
{"series": "Reactions with CH3OH in the gas: protolysis, by its H–CH3O, at a precursor's hfac", "what_changes": "the precursor, which may be a fragment of one or the product of its earlier exchanges, and may never have been made", "about": "These values are gathered from the members' own records, and the series may have further members that aren't given here. A pair of members is compared in the methods that have both. The methods disagree on it if two put it in opposite orders, each by more than any stated margin, and it's otherwise too close to tell if one is within that margin. Signs are counted likewise. A percentage is null where the mean size is within the margin. Agreement between methods doesn't show that they're right.", "quantities": [{"quantity": "the reaction's enthalpy at 298 K, in kJ/mol", "methods_and_checks": ["Single points in def2-TZVPD in PySCF, on ωB97X-D3(BJ) structures (or in a few cases ωB97X-V's) that the learned potential OrbMol-v2 proposed, with harmonic thermal terms. Each is one reaction of free molecules in the gas, which was listed by rule, and the pair may react faster in another way. Against measurements on small molecules, ωB97M-V missed three of our five marks. Its reaction enthalpies are off by 7 kJ/mol on average (8%) in 27 cases with no transition metal, which passed, and by 20 (24%) in 14 with one, which missed. Its 16 rates of abstraction are off threefold on average, which passed. Its 12 other rates are off twentyfold, and their changes between like cases by 106%, which missed. The worst are its only two of transition metals: Ti(NMe2)4 with NH3 is ten million times too slow, for no known reason, and Fe(CO)4 with H2, which changes spin, 20,000 times too fast. Its 20 activation energies are off by 7 kJ/mol (42%), which missed. In that order CCSD(T), which lacks that Ti case, is off by 6%, 16%, elevenfold, eightfold and 21%. Four more cases have no calculated rate. Nearly all the rates are of silanes and germanes, and none is of Mo, W, Ru, Rh or Ir, nor of an exchange between centres, a silylation, an addition to an oxo or a transfer of O."], "members": [{"member": "Cu(hfac)(cod) + CH3OH → Cu(CH3O)(cod) + Hhfac (cod is 1,5-cyclooctadiene, C8H12) (hfac is hexafluoroacetylacetonate, C5HO2F6)", "ωB97M-V": 149.4, "PW6B95-D3(BJ)": 147.6, "PBE0-D3(BJ)": 144.4, "r²SCAN-D4": 146.7}, {"member": "Cu(hfac)(vtms) + CH3OH → Cu(CH3O)(vtms) + Hhfac (vtms is vinyltrimethylsilane, SiC5H12) (hfac is hexafluoroacetylacetonate, C5HO2F6)", "ωB97M-V": 140.2, "PW6B95-D3(BJ)": 139.0, "PBE0-D3(BJ)": 136.7, "r²SCAN-D4": 138.6}, {"member": "Ir(hfac)(CO)2 + CH3OH → Ir(CH3O)(CO)2 + Hhfac (hfac is hexafluoroacetylacetonate, C5HO2F6)", "ωB97M-V": 152.0, "PW6B95-D3(BJ)": 145.1, "PBE0-D3(BJ)": 140.0, "r²SCAN-D4": 135.5}, {"member": "Rh(hfac)(CO)2 + CH3OH → Rh(CH3O)(CO)2 + Hhfac (hfac is hexafluoroacetylacetonate, C5HO2F6)", "note": "Its own record has doubts.", "ωB97M-V": 143.1, "PW6B95-D3(BJ)": 139.2, "PBE0-D3(BJ)": 134.4, "r²SCAN-D4": 133.2}], "agreement": {"margin": 4.0, "all methods": {"on_each_member's_sign": {"agree": 4, "disagree": 0}, "on_each_pair's_order": {"agree": 2, "disagree": 0, "too_close_to_tell": 4}}, "PW6B95-D3(BJ) against ωB97M-V": {"on_each_member's_sign": {"agree": 4, "disagree": 0}, "on_each_pair's_order": {"agree": 4, "disagree": 0, "too_close_to_tell": 2}, "mean_difference": -3.45, "mean_absolute_difference_as_percent_of_the_mean_size": 2.4, "mean_absolute_difference_in_changes_between_members_as_percent_of_their_mean_size": 46.0}, "PBE0-D3(BJ) against ωB97M-V": {"on_each_member's_sign": {"agree": 4, "disagree": 0}, "on_each_pair's_order": {"agree": 3, "disagree": 0, "too_close_to_tell": 3}, "mean_difference": -7.3, "mean_absolute_difference_as_percent_of_the_mean_size": 5.0, "mean_absolute_difference_in_changes_between_members_as_percent_of_their_mean_size": 70.0}, "r²SCAN-D4 against ωB97M-V": {"on_each_member's_sign": {"agree": 4, "disagree": 0}, "on_each_pair's_order": {"agree": 2, "disagree": 0, "too_close_to_tell": 4}, "mean_difference": -7.68, "mean_absolute_difference_as_percent_of_the_mean_size": 5.3, "mean_absolute_difference_in_changes_between_members_as_percent_of_their_mean_size": 124.5}}}]}